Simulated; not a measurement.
{"material": "Pnma SrCaSn(001) on F-43m ZnTe(111)B", "family": "junctions of semiconductors and insulators", "design": {"substrate": "ZnTe", "film": "SrCaSn", "fit": 1}, "method": "One abrupt interface between two stoichiometric slabs in vacuum, at 0 K, with the film strained to the substrate. Indices are on the axes of each space group's standard setting. Each crystal was relaxed beforehand in r²SCAN+rVV10 in VASP. The learned potential PET-MAD ranked its faces and endings, and with D3 chose the arrangement, and but for magnetic metals and some other magnets set the film's thinning and inner displacements and each slab's far face, which DFT holds as they are. r²SCAN+rVV10 in our DFT code (PAW, 480 eV, dipole correction) relaxed up to 6 Å on each side of the interface, and the same atoms of each slab alone, for up to three pairs of endings. The values are those of the pair with the highest work of separation less the cost of its two cuts, which is the potential's less what the bare slabs gain in DFT. Band edges are those of the unstrained bulk crystals in HSE06, plus any spin–orbit shift from r²SCAN in VASP, lined up by the atoms' potentials in each slab's middle, and followed to the interface along any field there.", "check_against_measurements": {"summary": "The valence offsets were compared with published measurements on 103 pairs, whatever face was measured, and the conduction offsets on 40, many of them derived from measured gaps. They were 0.91 and 0.93 eV off (root mean square). Half of the valence offsets were within 0.38 eV, but 19 missed by over 1 eV, and the worst by 3.9 eV. Sorted afterwards, those with a face that is said to be made neutral by a partly filled plane, or with a warning of a field, did no better than predicting no change, and those with a gap of over 6 eV were about 1.2 eV off. The work and the dipole are unchecked. About a fifth of the library was added after this comparison: most of its magnets, ordered alloys and semimetals, every crystal of over 24 atoms, and those with Pr, Nd or a noble gas.", "properties": {"valence offset": {"bar": "missed, with a mean error in a change of 0.92 eV, against a bar of 0.35 and 1.76 for predicting no change", "least_change_taken_as_resolved": "0.95 eV"}, "conduction offset": {"bar": "missed, with a mean error in a change of 0.70 eV, against a bar of 0.35 and 1.42 for predicting no change", "least_change_taken_as_resolved": "0.95 eV"}}}, "known_limit": "Our DFT code often warns that a k-mesh, which is shifted off Γ, lacks the crystal's symmetry. For 107 bulk crystals with that warning, the HSE06 gaps were within 0.1 eV of VASP's. Its effect on the slabs is untested.", "warnings": ["Nothing tests how far the two crystals would react in time, or whether this interface could be grown. Other faces, endings or oxygen contents can give very different values."], "caution": "Some of these results are doubtful; see the notes after them.", "substrate": {"formula": "ZnTe", "space_group": "F-43m", "lattice_lengths_A": [6.085, 6.085, 6.085], "face": "(111)B", "cells_in_the_ending": 4, "outer_planes_before_relaxing": "Zn, Te₄ at 2.6 Å", "on_the_relaxed_bare_face": "each element's outermost atom lies at a depth of 0.0 Å for Te and 0.1 Å for Zn", "hse06_gap_eV": 2.03, "r2scan_rvv10_gap_without_spin_orbit_coupling_eV": 1.83, "spin_orbit_coupling_included": true, "bare_ionisation_energy_eV": 5.7, "bare_electron_affinity_eV": 3.67}, "film": {"formula": "SrCaSn", "space_group": "Pnma", "lattice_lengths_A": [8.417, 5.141, 9.607], "face": "(001)", "cells_in_the_ending": 1, "outer_planes_before_relaxing": "Sr, Sn at 0.7 Å, Ca at 1.1 Å, Ca at 2.4 Å", "on_the_relaxed_bare_face": "each element's outermost atom lies at a depth of 0.0 Å for Sr, 0.7 Å for Sn and 0.9 Å for Ca", "note": "The lattice lengths are the unstrained crystal's, and the bare levels the strained film's.", "hse06_gap_eV": 0.62, "r2scan_rvv10_gap_without_spin_orbit_coupling_eV": 0.57, "spin_orbit_coupling_included": true, "bare_ionisation_energy_eV": 2.76, "bare_electron_affinity_eV": 2.14}, "fit": "3 cells of SrCaSn(001) on 8 of ZnTe(111)B, with [100] along [10-1], in 128.3 Å² and 202 atoms; the film is strained by +2.2% and −3.4% in the plane and +1.0% along its normal", "values": {"valence_offset_eV": 0.86, "conduction_offset_eV": -0.55, "work_of_separation_J_per_m2": 1.23, "shortest_distance_across_A": 2.75, "interface_dipole_eV": -2.08, "alignment": "straddling (type I), with the lower conduction edge in SrCaSn and the higher valence edge in SrCaSn"}, "standard_errors": {}, "definitions": {"valence_offset_eV": "The film's valence edge less the substrate's.", "conduction_offset_eV": "The film's conduction edge less the substrate's.", "work_of_separation_J_per_m2": "The energy to part the interface into two relaxed slabs, with the film still strained.", "shortest_distance_across_A": "The shortest distance between an atom of the substrate and one of the film.", "interface_dipole_eV": "How far joining raises the film's levels against the substrate's, from where a common vacuum level puts them."}, "search": ["the learned potential PET-MAD, with D3's dispersion, relaxed 32 placings of 2 pairs of endings, and has a work of separation of 1.29 J/m² for this one", "ZnTe(111)B is made neutral by a partly filled outer plane, and ends, before relaxing and in 4 cells of its face, in Zn, Te₄ at 2.6 Å", "SrCaSn ends, before relaxing and in one cell of its face, in Sr, Sn at 0.7 Å, Ca at 1.1 Å, Ca at 2.4 Å"], "other_endings": ["in the same DFT with ZnTe ending in Te₃, Zn₄ at 0.9 Å, which ranks 0.57 J/m² behind: valence offset +0.75 eV, conduction offset −0.66 eV, dipole −2.30 eV and work of separation 0.92 J/m², with a bare ionisation energy of 5.82 eV for ZnTe and Sn–Zn nearest across (its joined cell's furthest atom, of Zn, moved 2.20 Å; less sure, for a field in a slab, states deep in a bare slab's gap, a rearranged joined cell and the start of a reaction or of mixing)"], "bonding": "shortest distance across 2.75 Å (Sn–Zn, the film's atom first); contacts within 1.17 times their covalent radii and 0.7 Å of both atoms' shortest: Sn–Zn 3.1 per nm² at 2.75–2.83 Å, Ca–Zn 1.6 per nm² at 2.89–2.92 Å, Sr–Zn 2.3 per nm² at 3.08–3.42 Å, Sr–Te 5.5 per nm² at 3.16–3.57 Å, Ca–Te 2.3 per nm² at 3.33–3.58 Å", "structure": {"cell_A": [[8.606, 0.0, 0.0], [0.0, 14.906, 0.0], [0.0, 0.0, 60.48]], "symbols": "Zn Zn Zn Te Te Te Te Zn Zn Zn Zn Te Te Te Te Zn Zn Zn Zn Te Te Te Te Zn Zn Zn Zn Te Te Te Te Zn Zn Zn Zn Te Te Te Te Zn Zn Zn Zn Te Te Te Te Zn Zn Zn Zn Te Te Te Te Zn Zn Zn Zn Te Te Te Te Zn Zn Zn Zn Te Te Te Te Zn Zn Zn Zn Te Te Te Te Zn Zn Zn Zn Te Te Te Te Zn Zn Zn Zn Te Te Te Te Zn Zn Zn Zn Te Te Te Te Zn Zn Zn Zn Te Te Te Te Zn Sr Sn Ca Ca Sn Sr Sr Sn Ca Ca Sn Sr Sr Sn Ca Ca Sn Sr Sr Sn Ca Ca Sn Sr Sr Sn Ca Ca Sn Sr Sr Sn Ca Ca Sn Sr Sr Sn Ca Ca Sn Sr Sr Sn Ca Ca Sn Sr Sr Sn Ca Ca Sn Sr Sr Sn Ca Ca Sn Sr Sr Sn Ca Ca Sn Sr Sr Sn Ca Ca Sn Sr Sr Sn Ca Ca Sn Sr Sr Sn Ca Ca Sn Sr Sr Sn Ca Ca Sn Sr", "substrate_atoms": 112, "positions_from_the_learned_potential_A": [[2.31, 6.12, 6.97], [4.3, 2.67, 6.97], [6.3, 6.13, 6.97], [6.66, 3.61, 7.0], [8.6, 0.24, 7.0], [1.94, 3.61, 7.0], [4.31, 0.0, 7.06], [0.0, 0.01, 9.64], [6.47, 3.73, 9.64], [4.3, 0.0, 9.73], [2.14, 3.73, 9.64], [0.0, 4.97, 10.57], [2.15, 1.25, 10.57], [4.3, 4.97, 10.54], [6.46, 1.25, 10.57], [2.15, 1.24, 13.19], [8.61, 4.97, 13.19], [6.45, 1.24, 13.19], [4.3, 4.97, 13.19], [2.15, 6.21, 14.07], [4.3, 2.48, 14.07], [6.45, 6.21, 14.07], [0.0, 2.48, 14.07], [4.3, 2.48, 16.71], [2.15, 6.21, 16.71], [0.0, 2.48, 16.71], [6.45, 6.21, 16.71], [0.0, 0.0, 17.59], [6.45, 3.73, 17.59], [4.3, 0.0, 17.59], [2.15, 3.73, 17.59], [6.45, 3.73, 20.22], [0.0, 0.0, 20.22], [2.15, 3.73, 20.22], [4.3, 0.0, 20.22], [2.15, 1.24, 21.1], [8.61, 4.97, 21.1], [6.45, 1.24, 21.1], [4.3, 4.97, 21.1], [0.0, 4.97, 23.73], [2.15, 1.24, 23.73], [4.3, 4.97, 23.73], [6.45, 1.24, 23.73], [4.29, 2.47, 24.62], [2.15, 6.21, 24.63], [0.01, 2.48, 24.57], [6.45, 6.23, 24.61], [2.12, 6.17, 27.25], [4.36, 2.39, 27.24], [6.39, 6.24, 27.24], [8.6, 2.36, 27.18], [6.49, 3.73, 28.0], [0.0, 14.82, 28.12], [2.16, 3.66, 28.13], [4.34, 14.9, 28.4], [1.06, 3.52, 30.53], [6.61, 13.57, 6.97], [8.6, 10.12, 6.97], [2.0, 13.58, 6.97], [2.36, 11.06, 7.0], [4.3, 7.7, 7.0], [6.24, 11.06, 7.0], [0.0, 7.46, 7.06], [4.31, 7.47, 9.64], [2.16, 11.18, 9.64], [0.0, 7.46, 9.73], [6.45, 11.18, 9.64], [4.3, 12.42, 10.57], [6.45, 8.7, 10.57], [0.0, 12.42, 10.54], [2.16, 8.7, 10.57], [6.45, 8.7, 13.19], [4.3, 12.42, 13.19], [2.15, 8.7, 13.19], [0.0, 12.42, 13.19], [6.45, 13.66, 14.07], [8.61, 9.94, 14.07], [2.15, 13.66, 14.07], [4.3, 9.94, 14.07], [0.0, 9.94, 16.71], [6.45, 13.66, 16.71], [4.3, 9.94, 16.71], [2.15, 13.66, 16.71], [4.3, 7.45, 17.59], [2.15, 11.18, 17.59], [0.0, 7.45, 17.59], [6.45, 11.18, 17.59], [2.15, 11.18, 20.22], [4.3, 7.45, 20.22], [6.45, 11.18, 20.22], [0.0, 7.45, 20.22], [6.45, 8.7, 21.1], [4.3, 12.42, 21.1], [2.15, 8.7, 21.1], [0.0, 12.42, 21.1], [4.3, 12.42, 23.73], [6.45, 8.7, 23.73], [0.0, 12.42, 23.73], [2.15, 8.7, 23.73], [0.0, 9.96, 24.59], [6.43, 13.66, 24.58], [4.3, 9.91, 24.61], [2.17, 13.66, 24.64], [6.45, 13.65, 27.17], [0.06, 10.11, 27.2], [2.2, 13.63, 27.28], [4.25, 9.9, 27.22], [2.24, 11.18, 28.26], [4.24, 7.38, 28.38], [6.39, 11.13, 28.2], [8.6, 7.6, 28.01], [0.83, 8.38, 30.49], [6.21, 10.96, 53.51], [4.24, 8.47, 52.81], [1.07, 8.47, 52.69], [3.33, 10.96, 51.2], [0.07, 10.96, 50.89], [6.25, 8.47, 50.14], [1.95, 8.48, 48.82], [4.41, 10.96, 48.16], [7.69, 10.96, 47.72], [5.17, 8.48, 46.37], [8.45, 8.48, 45.93], [2.33, 10.96, 45.3], [6.63, 10.96, 43.93], [4.15, 8.48, 43.3], [0.86, 8.48, 42.87], [3.39, 10.96, 41.52], [0.11, 10.95, 41.08], [6.23, 8.47, 40.45], [1.93, 8.47, 39.08], [4.41, 10.96, 38.45], [7.69, 10.96, 38.01], [5.17, 8.48, 36.67], [8.45, 8.48, 36.23], [2.35, 11.0, 35.47], [6.57, 10.95, 34.18], [4.24, 8.49, 33.46], [1.03, 8.44, 33.37], [3.18, 10.96, 31.38], [0.08, 10.79, 31.69], [6.38, 8.57, 30.59], [6.21, 1.02, 53.51], [4.24, 13.44, 52.81], [1.07, 13.44, 52.69], [3.33, 1.02, 51.2], [0.07, 1.02, 50.89], [6.25, 13.44, 50.14], [1.95, 13.44, 48.82], [4.41, 1.02, 48.16], [7.69, 1.02, 47.72], [5.17, 13.45, 46.37], [8.45, 13.45, 45.93], [2.33, 1.03, 45.3], [6.63, 1.03, 43.93], [4.15, 13.44, 43.3], [0.86, 13.45, 42.87], [3.39, 1.02, 41.52], [0.11, 1.02, 41.08], [6.23, 13.44, 40.45], [1.93, 13.44, 39.08], [4.41, 1.02, 38.45], [7.69, 1.02, 38.01], [5.17, 13.45, 36.67], [8.45, 13.45, 36.23], [2.33, 0.97, 35.48], [6.61, 0.98, 34.24], [4.23, 13.43, 33.42], [0.99, 13.41, 33.09], [3.31, 0.96, 31.45], [0.15, 1.19, 31.75], [6.74, 13.5, 30.54], [6.21, 5.99, 53.51], [4.24, 3.5, 52.81], [1.07, 3.5, 52.69], [3.33, 5.99, 51.2], [0.07, 5.99, 50.89], [6.25, 3.51, 50.14], [1.95, 3.51, 48.82], [4.41, 5.99, 48.16], [7.69, 5.99, 47.72], [5.17, 3.51, 46.37], [8.45, 3.51, 45.93], [2.33, 6.0, 45.3], [6.63, 6.0, 43.93], [4.15, 3.51, 43.3], [0.86, 3.51, 42.87], [3.39, 5.99, 41.52], [0.11, 5.99, 41.08], [6.23, 3.5, 40.45], [1.93, 3.5, 39.08], [4.41, 5.99, 38.45], [7.69, 5.99, 38.01], [5.17, 3.51, 36.67], [8.45, 3.51, 36.23], [2.38, 6.01, 35.56], [6.59, 6.06, 34.25], [4.21, 3.54, 33.51], [1.04, 3.57, 33.44], [3.31, 6.09, 31.46], [0.16, 5.96, 31.69], [6.49, 3.54, 31.13]], "relaxed_positions_A": [[2.31, 6.12, 6.97], [4.3, 2.67, 6.97], [6.3, 6.13, 6.97], [6.66, 3.61, 7.0], [8.6, 0.24, 7.0], [1.94, 3.61, 7.0], [4.31, 0.0, 7.06], [0.0, 0.01, 9.64], [6.47, 3.73, 9.64], [4.3, 0.0, 9.73], [2.14, 3.73, 9.64], [0.0, 4.97, 10.57], [2.15, 1.25, 10.57], [4.3, 4.97, 10.54], [6.46, 1.25, 10.57], [2.15, 1.24, 13.19], [8.61, 4.97, 13.19], [6.45, 1.24, 13.19], [4.3, 4.97, 13.19], [2.15, 6.21, 14.07], [4.3, 2.48, 14.07], [6.45, 6.21, 14.07], [0.0, 2.48, 14.07], [4.3, 2.48, 16.71], [2.15, 6.21, 16.71], [0.0, 2.48, 16.71], [6.45, 6.21, 16.71], [0.0, 0.0, 17.59], [6.45, 3.73, 17.59], [4.3, 0.0, 17.59], [2.15, 3.73, 17.59], [6.45, 3.73, 20.22], [0.0, 0.0, 20.22], [2.15, 3.73, 20.22], [4.3, 0.0, 20.22], [2.15, 1.24, 21.1], [8.61, 4.97, 21.1], [6.45, 1.24, 21.1], [4.3, 4.97, 21.1], [0.0, 4.97, 23.73], [2.15, 1.24, 23.73], [4.3, 4.97, 23.73], [6.45, 1.24, 23.73], [4.3, 2.47, 24.61], [2.15, 6.21, 24.63], [0.01, 2.48, 24.57], [6.45, 6.23, 24.61], [2.1, 6.17, 27.26], [4.36, 2.41, 27.24], [6.38, 6.25, 27.24], [8.61, 2.37, 27.19], [6.49, 3.74, 27.99], [-0.0, 14.82, 28.09], [2.16, 3.67, 28.12], [4.33, 14.91, 28.37], [1.07, 3.5, 30.54], [6.61, 13.57, 6.97], [8.6, 10.12, 6.97], [2.0, 13.58, 6.97], [2.36, 11.06, 7.0], [4.3, 7.7, 7.0], [6.24, 11.06, 7.0], [0.0, 7.46, 7.06], [4.31, 7.47, 9.64], [2.16, 11.18, 9.64], [0.0, 7.46, 9.73], [6.45, 11.18, 9.64], [4.3, 12.42, 10.57], [6.45, 8.7, 10.57], [0.0, 12.42, 10.54], [2.16, 8.7, 10.57], [6.45, 8.7, 13.19], [4.3, 12.42, 13.19], [2.15, 8.7, 13.19], [0.0, 12.42, 13.19], [6.45, 13.66, 14.07], [8.61, 9.94, 14.07], [2.15, 13.66, 14.07], [4.3, 9.94, 14.07], [0.0, 9.94, 16.71], [6.45, 13.66, 16.71], [4.3, 9.94, 16.71], [2.15, 13.66, 16.71], [4.3, 7.45, 17.59], [2.15, 11.18, 17.59], [0.0, 7.45, 17.59], [6.45, 11.18, 17.59], [2.15, 11.18, 20.22], [4.3, 7.45, 20.22], [6.45, 11.18, 20.22], [0.0, 7.45, 20.22], [6.45, 8.7, 21.1], [4.3, 12.42, 21.1], [2.15, 8.7, 21.1], [0.0, 12.42, 21.1], [4.3, 12.42, 23.73], [6.45, 8.7, 23.73], [0.0, 12.42, 23.73], [2.15, 8.7, 23.73], [0.0, 9.97, 24.59], [6.43, 13.66, 24.57], [4.3, 9.92, 24.61], [2.17, 13.66, 24.63], [6.44, 13.67, 27.16], [0.06, 10.11, 27.22], [2.2, 13.63, 27.28], [4.25, 9.92, 27.23], [2.24, 11.19, 28.27], [4.23, 7.39, 28.34], [6.39, 11.15, 28.19], [8.59, 7.6, 28.02], [0.83, 8.36, 30.51], [6.21, 10.96, 53.51], [4.23, 8.47, 52.81], [1.07, 8.47, 52.69], [3.33, 10.95, 51.2], [0.07, 10.95, 50.89], [6.25, 8.47, 50.14], [1.95, 8.47, 48.82], [4.4, 10.95, 48.16], [7.69, 10.95, 47.72], [5.16, 8.47, 46.37], [8.45, 8.48, 45.93], [2.32, 10.96, 45.3], [6.62, 10.96, 43.93], [4.15, 8.47, 43.3], [0.86, 8.47, 42.87], [3.39, 10.95, 41.52], [0.1, 10.95, 41.08], [6.23, 8.46, 40.45], [1.92, 8.47, 39.08], [4.4, 10.95, 38.45], [7.69, 10.95, 38.01], [5.16, 8.47, 36.67], [8.45, 8.48, 36.23], [2.34, 10.99, 35.52], [6.58, 10.93, 34.22], [4.24, 8.49, 33.44], [1.03, 8.41, 33.39], [3.21, 10.98, 31.45], [0.09, 10.76, 31.69], [6.36, 8.57, 30.61], [6.21, 1.02, 53.51], [4.23, 13.44, 52.81], [1.07, 13.44, 52.69], [3.33, 1.02, 51.2], [0.07, 1.02, 50.89], [6.25, 13.44, 50.14], [1.95, 13.44, 48.82], [4.4, 1.02, 48.16], [7.69, 1.02, 47.72], [5.16, 13.44, 46.37], [8.45, 13.44, 45.93], [2.32, 1.02, 45.3], [6.62, 1.02, 43.93], [4.15, 13.44, 43.3], [0.86, 13.44, 42.87], [3.39, 1.02, 41.52], [0.1, 1.01, 41.08], [6.23, 13.43, 40.45], [1.92, 13.44, 39.08], [4.4, 1.02, 38.45], [7.69, 1.02, 38.01], [5.16, 13.44, 36.67], [8.45, 13.44, 36.23], [2.32, 0.97, 35.52], [6.62, 0.99, 34.27], [4.24, 13.41, 33.42], [1.01, 13.4, 33.13], [3.31, 0.94, 31.51], [0.18, 1.18, 31.78], [6.77, 13.51, 30.56], [6.21, 5.99, 53.51], [4.23, 3.5, 52.81], [1.07, 3.5, 52.69], [3.33, 5.98, 51.2], [0.07, 5.99, 50.89], [6.25, 3.5, 50.14], [1.95, 3.5, 48.82], [4.4, 5.99, 48.16], [7.69, 5.98, 47.72], [5.16, 3.51, 46.37], [8.45, 3.51, 45.93], [2.32, 5.99, 45.3], [6.62, 5.99, 43.93], [4.15, 3.5, 43.3], [0.86, 3.5, 42.87], [3.39, 5.98, 41.52], [0.1, 5.98, 41.08], [6.23, 3.5, 40.45], [1.92, 3.5, 39.08], [4.4, 5.99, 38.45], [7.69, 5.98, 38.01], [5.16, 3.51, 36.67], [8.45, 3.51, 36.23], [2.37, 6.0, 35.62], [6.6, 6.05, 34.27], [4.19, 3.53, 33.49], [1.04, 3.58, 33.46], [3.34, 6.07, 31.55], [0.18, 5.95, 31.65], [6.49, 3.49, 31.14]], "largest_force_eV_per_A": 0.043}, "notes_on_the_results": {"warnings": ["ZnTe's bare levels, and so the dipole, are those of its partly filled plane, and may be far from a real surface's. So may the line-up, where the crystals hardly bond.", "The joined cell has rearranged, moving an atom of Zn in ZnTe by 6.3 Å, and another search could end elsewhere.", "Alone, the slab of ZnTe has rearranged, moving an atom of Zn by 4.2 Å, much as in the joined cell. Its bare levels are that slab's, and the work is measured against it."]}, "run_times": ["structure search with the learned potential PET-MAD and D3 (202 atoms): 587 s on 16 vCPUs (AMD EPYC).", "r²SCAN+rVV10 potentials and edges of a bulk crystal in our DFT code, 2 runs (2 to 12 atoms): 4 to 11 s each on 16 vCPUs (AMD EPYC).", "HSE06 band edges of a bulk crystal in our DFT code, 2 runs (2 to 12 atoms): 14 to 26 s each on 16 vCPUs (AMD EPYC, Intel Xeon).", "r²SCAN+rVV10 relaxation of a slab in our DFT code, 6 runs (90 to 202 atoms): 180 to 3,901 s each on 16 vCPUs (Intel Xeon).", "r²SCAN+rVV10 single point of a slab in our DFT code, 2 runs (202 atoms): 498 to 1,695 s each on 60 vCPUs (Intel Xeon).", "r²SCAN+rVV10 single point of a slab in our DFT code, 3 runs (90 to 112 atoms): 141 to 267 s each on 16 vCPUs (Intel Xeon)."]}